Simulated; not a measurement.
{"property": "nucleation of a metal on a surface: a small cluster, flat against heaped", "metal": "Fe", "atoms": 2, "substrate": "bare rutile TiO₂(110)", "series": ["Fe clusters on bare rutile TiO₂(110), by the number of atoms", "Clusters of 2 atoms on bare rutile TiO₂(110), by the metal", "Clusters of 2 Fe atoms, by the substrate"], "slab": "The slab was cut from the bulk crystal, with 3 trilayers, of which the lowest is held. Its back has split water, which stands in for the crystal below. Its cell has 126 atoms. Binding on this face swings with the number of layers. The slab's highest filled level lies in its lower half, about 0.3 eV inside the upper half's gap.", "method": "Plane-wave PAW DFT, with a dipole correction, a 2×2 k-mesh and 0.03 eV of Gaussian smearing, from which the energies are extrapolated to none. r²SCAN+rVV10 (cutoff 570 eV) chose the structures. PBEsol (510 eV) and rev-vdW-DF2 (510 eV) relaxed those again wherever they give a value, with no wider search. All are on r²SCAN+rVV10's lattice. HSE06+D3(BJ) (510 eV) gives single points on r²SCAN+rVV10's structures. In the DFT code each final energy had a search for lower electronic states with collinear spins, which doesn't try every magnetic order. There is no spin–orbit, zero-point or thermal term, and no vibrations were calculated. The free atom is in each method's lowest state, which needn't be the real atom's.", "search": "The learned potentials PET-MAD-S v1.6.0 and PET-OMat-S v1.0.0 (with D3) and a third one relaxed 350 random, grown and altered starts, and any that split or came within 4.3 Å of its periodic image was dropped. r²SCAN+rVV10 at 450 eV on a 1×1 k-mesh shifted off Γ began to relax 15 of their low structures, and went on with 7, of which 2 had the full settings. A potential also chose some of the relaxations' steps, but every structure here ends on DFT's own forces (at most 0.06 eV/Å, or 0.08 in the other relaxed methods).", "definitions": "A cluster is heaped if an atom sits on top of others, or stands over 1.2 Å above one and clearly further from the slab, so an upright one counts. Any other is called flat, and can be tilted, puckered or even three-dimensional. Either may be a saddle. One under which a bond of the slab has parted counts apart, as reacted. Reactions, alloying and defects weren't searched for. But for their difference, the energies are of the lower of flat and heaped, and a positive binding is a gain.", "known_errors": "This method missed our own marks against measurements. In r²SCAN+rVV10, dimers' binding on metals had a median error of 47% (0.09 eV; always guessing the measured median gives 34%), too strong in 6 of 14, with the right sign in 10 of 11 changes over 0.1 eV. Lone atoms' binding, nearly all on metals, had a median error of 26% (0.53 eV; always guessing the measured median gives 15%), too strong in 21 of 26, with the right sign in 48 of 62 changes over 0.1 eV. Whether the flat cluster of six is the lower gave the observed wetting in 50 of 59 pairs, and wrongly said 'wets' in 9 and 'does not wet' in 0, while guessing that metals alone are wetted gets 50. No nitride, silica or passivated face was among these. A search of twice the effort from another seed, on 25 random pairs of this sort, ended over 0.1 eV lower for 8 of 129 structures and as much higher for 1 (by at most 1.2 eV, or 11% of that one's binding against free atoms). It found 6 forms that the first hadn't, and missed 3. With a denser mesh (and a metal one layer thicker) or a wider sheet, the binding per atom of 12 clusters of four against free atoms moved by at most 0.09 eV (2%). Heaped less flat moved by at most 0.11 eV (10% of its mean size), but for one case whose new search missed the lowest heap, by 2.0 eV.", "doubts": ["Some of these results are doubtful; see the notes after them."], "energies_eV": {"binding per atom, against lone adatoms": {"r²SCAN+rVV10": 0.29, "PBEsol": 0.05, "rev-vdW-DF2": 0.07, "HSE06+D3(BJ)": 0.45}, "binding of the last atom, against a lone adatom": {"r²SCAN+rVV10": 0.59, "PBEsol": 0.11, "rev-vdW-DF2": 0.15, "HSE06+D3(BJ)": 0.9}, "energy per atom over the bulk metal": {"r²SCAN+rVV10": 1.76, "PBEsol": 2.24, "rev-vdW-DF2": 2.07}, "binding per atom, against free atoms": {"r²SCAN+rVV10": 3.12, "PBEsol": 3.41, "rev-vdW-DF2": 2.96, "HSE06+D3(BJ)": 2.5}}, "agreement_on_the_sign": {"binding per atom, against lone adatoms": "all 4 methods agree"}, "forms_not_found": {"heaped": "Of the heaped structures that r²SCAN+rVV10 followed, 5 became flat."}, "structures_in_r²SCAN+rVV10": {"surface_cell_ang": [[10.97, 0.0], [3.31, 10.46]], "flat": {"shape": "a line", "raised_atoms": 0, "distances_between_neighbours_ang": [2.76], "each_atom's_nearest_in_the_slab_ang": ["O 1.98, O 2.17, O 2.18", "O 1.98, O 2.17, O 2.17"], "heights_over_the_clean_slab's_highest_atom_but_H_ang": [0.48, 0.48], "largest_move_of_a_slab_atom_but_H_ang": 0.39, "bader_charge_e": 1.25, "atoms'_Hirshfeld_moments_muB": [3.4, 3.4], "moment_of_the_cell_muB": 6.0, "highest_filled_and_lowest_empty_level_on_the_mesh_from_the_vacuum_eV": [-5.05, -4.59], "binding_within_the_cluster_lifted_off_and_frozen_eV": 1.41, "binding_of_that_frozen_cluster_to_the_slab_eV": 4.84, "distance_to_its_periodic_image_ang": 9.6, "atoms_from_its_middle_ang": ["Fe 0.82 -1.11 0.00", "Fe -0.82 1.11 0.00"], "nearest_slab_atoms_ang": ["O -0.75 1.03 -1.98", "O 0.76 -1.04 -1.98", "O -0.63 3.21 -0.49", "O -2.88 1.57 -0.49", "O 2.88 -1.58 -0.50", "O 0.63 -3.23 -0.50", "Ti -1.95 2.66 -1.80", "Ti 1.95 -2.67 -1.79", "Ti 1.22 0.89 -1.79", "Ti -1.21 -0.90 -1.79"]}}, "states_in_HSE06+D3(BJ)": {"flat": {"moment_of_the_cell_muB": 6.0, "highest_filled_and_lowest_empty_level_on_the_mesh_from_the_vacuum_eV": [-5.18, -4.11]}, "clean slab": {"band_edges_from_the_vacuum_on_a_2x2_mesh_through_Gamma_eV": [-8.27, -4.88]}}, "lone_adatom": {"binding_against_the_free_atom_eV": {"r²SCAN+rVV10": 2.83, "PBEsol": 3.36, "rev-vdW-DF2": 2.89, "HSE06+D3(BJ)": 2.05}, "in_r²SCAN+rVV10": {"each_atom's_nearest_in_the_slab_ang": ["O 1.81, O 1.81"], "heights_over_the_clean_slab's_highest_atom_but_H_ang": [0.96], "largest_move_of_a_slab_atom_but_H_ang": 0.32, "bader_charge_e": 1.03, "atoms'_Hirshfeld_moments_muB": [3.1], "moment_of_the_cell_muB": 2.5, "work_function_eV": 4.22}}, "free_atom's_unpaired_electrons": {"r²SCAN+rVV10": 4.0, "PBEsol": 4.0, "rev-vdW-DF2": 4.0, "HSE06+D3(BJ)": 4.0}, "bulk_metal_cohesive_energy_eV": {"r²SCAN+rVV10": 4.88, "PBEsol": 5.66, "rev-vdW-DF2": 5.03}, "clean_slab_in_r²SCAN+rVV10": {"band_edges_from_the_vacuum_on_a_2x2_mesh_through_Gamma_eV": [-7.53, -5.3]}, "notes_on_the_results": {"doubts": ["The program questioned the state or energy of the lone adatom in HSE06+D3(BJ) (changed_filling, excitonic_instability) and the flat cluster in HSE06+D3(BJ) (dispersion_reference_change)."]}, "run_times": ["relaxations with a learned potential, and not DFT, 5 runs (127 to 128 atoms): 1 to 23 s each on one shared H100.", "search for a cluster's structures on the learned potential PET-MAD-S v1.6.0, 2 runs (127 to 128 atoms): 502 to 823 s each on 8 vCPUs (AMD EPYC).", "search for a cluster's structures on the learned potential PET-OMat-S v1.0.0, 2 runs (127 to 128 atoms): 308 to 537 s each on 8 vCPUs (AMD EPYC, Intel Xeon).", "r²SCAN+rVV10 points of a first look at a cluster, in the DFT code, 11 runs (127 to 128 atoms): 11 to 23 s each on one H100.", "r²SCAN+rVV10 points of a first look at a cluster (first steps chosen on PET-MAD-S v1.6.0, corrected to them), in the DFT code, 9 runs (127 to 128 atoms): 23 to 57 s each on one H100.", "r²SCAN+rVV10 points of a first look at a cluster (first steps chosen on PET-OMat-S v1.0.0, corrected to them), in the DFT code, 3 runs (127 to 128 atoms): 24 to 39 s each on one H100.", "r²SCAN+rVV10 points that relax a cluster (first steps chosen on PET-OMat-S v1.0.0, corrected to them), in the DFT code, 2 runs (127 to 128 atoms): 42 to 55 s each on one H100.", "r²SCAN+rVV10 points that relax a cluster, in the DFT code, 3 runs (127 to 128 atoms): 21 to 31 s each on one H100.", "r²SCAN+rVV10 points that relax a cluster (first steps chosen on PET-MAD-S v1.6.0, corrected to them), in the DFT code, 6 runs (127 to 128 atoms): 26 to 105 s each on one H100.", "r²SCAN+rVV10 points that relax a cluster, with the search for lower states (first steps chosen on PET-MAD-S v1.6.0, corrected to them), in the DFT code, 3 runs (127 to 128 atoms): 56 to 218 s each on one H100.", "r²SCAN+rVV10 points that relax a cluster, with the search for lower states, in the DFT code, 3 runs (127 to 128 atoms): 45 to 127 s each on one H100.", "PBEsol points that relax a cluster, with the search for lower states (first steps chosen on PET-MAD-S v1.6.0, corrected to them), in the DFT code (128 atoms): 70 s on one H100.", "rev-vdW-DF2 points that relax a cluster, with the search for lower states (first steps chosen on PET-MAD-S v1.6.0, corrected to them), in the DFT code (128 atoms): 67 s on one H100.", "HSE06+D3(BJ) single point of a cluster on its slab, with the search for lower states, in the DFT code, 2 runs (127 to 128 atoms): 135 to 175 s each on one H100.", "r²SCAN+rVV10 single points of a cluster lifted off its slab, with the search for lower states, in the DFT code (2 atoms): 20 s on one H100.", "r²SCAN+rVV10 relaxation of a clean slab (126 atoms): 274 s on 16 vCPUs (AMD EPYC).", "test of whether clusters break a slab's bonds, on the learned potential PET-MAD-S v1.6.0 (130 atoms): 416 s on 4 vCPUs (AMD EPYC).", "test of whether clusters break a slab's bonds, on the learned potential PET-OMat-S v1.0.0 (130 atoms): 254 s on 4 vCPUs (Intel Xeon).", "drawing of a cluster's random starts, 14 runs (127 to 132 atoms): 2 to 5 s each on 4 vCPUs (AMD EPYC, Intel Xeon).", "PBEsol relaxation of a clean slab, 2 runs (126 atoms): 44 to 120 s each on 16 vCPUs (AMD EPYC).", "PBEsol points that relax a cluster, with the search for lower states, in the DFT code (127 atoms): 65 s on one H100.", "rev-vdW-DF2 relaxation of a clean slab, 2 runs (126 atoms): 45 to 141 s each on 16 vCPUs (AMD EPYC).", "rev-vdW-DF2 points that relax a cluster, with the search for lower states, in the DFT code (127 atoms): 52 s on one H100.", "r²SCAN+rVV10 single point of a clean slab, with the search for lower states, in the DFT code (126 atoms): 204 s on 16 vCPUs (AMD EPYC).", "r²SCAN+rVV10 states of a free atom in the DFT code (1 atoms): 213 s on 8 vCPUs (AMD EPYC).", "r²SCAN+rVV10 relaxation of a bulk metal in the DFT code (1 atoms): 12 s on 8 vCPUs (AMD EPYC).", "r²SCAN+rVV10 single point of a clean slab, for its band edges, in the DFT code (126 atoms): 11 s on one H200.", "PBEsol single point of a clean slab, with the search for lower states, in the DFT code (126 atoms): 107 s on 16 vCPUs (AMD EPYC).", "PBEsol states of a free atom in the DFT code (1 atoms): 42 s on 8 vCPUs (AMD EPYC).", "PBEsol relaxation of a bulk metal in the DFT code (1 atoms): 9 s on 8 vCPUs (AMD EPYC).", "rev-vdW-DF2 single point of a clean slab, with the search for lower states, in the DFT code (126 atoms): 108 s on 16 vCPUs (AMD EPYC).", "rev-vdW-DF2 states of a free atom in the DFT code (1 atoms): 270 s on 8 vCPUs (AMD EPYC).", "rev-vdW-DF2 relaxation of a bulk metal in the DFT code (1 atoms): 11 s on 8 vCPUs (AMD EPYC).", "HSE06+D3(BJ) single point of a clean slab, with the search for lower states, in the DFT code (126 atoms): 60 s on one H200.", "HSE06+D3(BJ) states of a free atom in the DFT code (1 atoms): 283 s on 8 vCPUs (Intel Xeon).", "HSE06+D3(BJ) single point of a clean slab, for its band edges, in the DFT code (126 atoms): 9 s on one H200."]}